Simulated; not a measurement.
{"material": "Pnnm RuAs₂(101) on C2/c Li₃TaO₄(001)", "family": "junctions of semiconductors and insulators", "design": {"substrate": "Li3TaO4", "film": "RuAs2", "fit": 1}, "method": "One abrupt interface between two stoichiometric slabs in vacuum, at 0 K, with the film strained to the substrate. Indices are on the axes of each space group's standard setting. Each crystal was relaxed beforehand in r²SCAN+rVV10 in VASP. The learned potential PET-MAD ranked its faces and endings, and with D3 chose the arrangement, and but for magnetic metals and some other magnets set the film's thinning and inner displacements and each slab's far face, which DFT holds as they are. r²SCAN+rVV10 in our DFT code (PAW, 480 eV, dipole correction) relaxed up to 6 Å on each side of the interface, and the same atoms of each slab alone, for up to three pairs of endings. The values are those of the pair with the highest work of separation less the cost of its two cuts, which is the potential's less what the bare slabs gain in DFT. Band edges are those of the unstrained bulk crystals in HSE06, plus any spin–orbit shift from r²SCAN in VASP, lined up by the atoms' potentials in each slab's middle, and followed to the interface along any field there.", "check_against_measurements": {"summary": "The valence offsets were compared with published measurements on 103 pairs, whatever face was measured, and the conduction offsets on 40, many of them derived from measured gaps. They were 0.91 and 0.93 eV off (root mean square). Half of the valence offsets were within 0.38 eV, but 19 missed by over 1 eV, and the worst by 3.9 eV. Sorted afterwards, those with a face that is said to be made neutral by a partly filled plane, or with a warning of a field, did no better than predicting no change, and those with a gap of over 6 eV were about 1.2 eV off. The work and the dipole are unchecked. About a fifth of the library was added after this comparison: most of its magnets, ordered alloys and semimetals, every crystal of over 24 atoms, and those with Pr, Nd or a noble gas.", "properties": {"valence offset": {"bar": "missed, with a mean error in a change of 0.92 eV, against a bar of 0.35 and 1.76 for predicting no change", "least_change_taken_as_resolved": "0.95 eV"}, "conduction offset": {"bar": "missed, with a mean error in a change of 0.70 eV, against a bar of 0.35 and 1.42 for predicting no change", "least_change_taken_as_resolved": "0.95 eV"}}}, "warnings": ["Only those faces of Li₃TaO₄ that have small cells were tried, so it may have one of lower energy.", "Nothing tests how far the two crystals would react in time, or whether this interface could be grown. Other faces, endings or oxygen contents can give very different values."], "caution": "Some of these results are doubtful; see the notes after them.", "substrate": {"formula": "Li3TaO4", "space_group": "C2/c", "lattice_lengths_A": [8.431, 8.459, 9.246], "face": "(001)", "cells_in_the_ending": 1, "outer_planes_before_relaxing": "Li₃TaO₄, Li₃TaO₄ at 2.1 Å", "on_the_relaxed_bare_face": "each element's outermost atom lies at a depth of 0.0 Å for O, 0.2 Å for Li and 0.5 Å for Ta", "hse06_gap_eV": 6.16, "r2scan_rvv10_gap_without_spin_orbit_coupling_eV": 5.12, "spin_orbit_coupling_included": true, "bare_ionisation_energy_eV": 7.66, "bare_electron_affinity_eV": 1.5}, "film": {"formula": "RuAs2", "space_group": "Pnnm", "lattice_lengths_A": [5.427, 6.193, 2.992], "face": "(101)", "cells_in_the_ending": 1, "outer_planes_before_relaxing": "As₂, Ru₂ at 0.4 Å, As₂ at 0.9 Å, As₂ at 2.6 Å", "on_the_relaxed_bare_face": "each element's outermost atom lies at a depth of 0.0 Å for As and 0.6 Å for Ru", "note": "The lattice lengths are the unstrained crystal's, and the bare levels the strained film's.", "hse06_gap_eV": 1.0, "r2scan_rvv10_gap_without_spin_orbit_coupling_eV": 0.62, "spin_orbit_coupling_included": true, "bare_ionisation_energy_eV": 5.26, "bare_electron_affinity_eV": 4.26}, "fit": "1 cell of RuAs₂(101) on 1 of Li₃TaO₄(001), with [010] along [1-10], in 35.7 Å² and 134 atoms; the film is strained by −3.5% and −3.8% in the plane and +1.2% along its normal", "values": {"valence_offset_eV": 3.37, "conduction_offset_eV": -1.79, "work_of_separation_J_per_m2": 0.73, "shortest_distance_across_A": 1.94, "interface_dipole_eV": 0.97, "alignment": "straddling (type I), with the lower conduction edge in RuAs₂ and the higher valence edge in RuAs₂"}, "standard_errors": {"work_of_separation_J_per_m2": 0.05, "valence_offset_eV": 0.02, "conduction_offset_eV": 0.02, "interface_dipole_eV": 0.03, "shortest_distance_across_A": 0.23}, "definitions": {"valence_offset_eV": "The film's valence edge less the substrate's.", "conduction_offset_eV": "The film's conduction edge less the substrate's.", "work_of_separation_J_per_m2": "The energy to part the interface into two relaxed slabs, with the film still strained.", "shortest_distance_across_A": "The shortest distance between an atom of the substrate and one of the film.", "interface_dipole_eV": "How far joining raises the film's levels against the substrate's, from where a common vacuum level puts them.", "standard_errors": "Rough allowances for tied endings, a field in a slab, charge in r²SCAN's bands or a semimetal's gap on the k-mesh. They aren't statistical, and leave out the method's own error."}, "search": ["the learned potential PET-MAD, with D3's dispersion, relaxed 64 placings of 2 pairs of endings, and has a work of separation of 0.97 J/m² for this one", "Li₃TaO₄ ends, before relaxing and in one cell of its face, in Li₃TaO₄, Li₃TaO₄ at 2.1 Å", "RuAs₂ ends, before relaxing and in one cell of its face, in As₂, Ru₂ at 0.4 Å, As₂ at 0.9 Å, As₂ at 2.6 Å"], "other_endings": ["in the same DFT with Li₃TaO₄ ending in Li₃TaO₄, Li₃TaO₄ at 2.2 Å, which ranks 0.10 J/m² behind: valence offset +3.33 eV, conduction offset −1.83 eV, dipole +0.91 eV and work of separation 0.63 J/m², with a bare ionisation energy of 7.67 eV for Li₃TaO₄ and Ru–O nearest across (its joined cell's furthest atom, of O, moved 0.24 Å; less sure, for a field in a slab, next to no gap in the joined cell and states deep in a bare slab's gap)", "another pair of endings ties with the first, in this ranking or in the potential's alone, so its values could have come first"], "bonding": "shortest distance across 1.94 Å (As–O, the film's atom first); contacts within 1.17 times their covalent radii and 0.7 Å of both atoms' shortest: As–O 2.8 per nm² at 1.94 Å, Ru–O 2.8 per nm² at 2.38 Å, As–Li 2.8 per nm² at 2.80 Å, As–Ta 2.8 per nm² at 2.85 Å, Ru–Ta 5.6 per nm² at 3.05–3.36 Å, Ru–Li 5.6 per nm² at 3.07–3.10 Å", "structure": {"cell_A": [[5.971, 0.0, 0.0], [-0.02, 5.971, 0.0], [0.0, 0.0, 56.0]], "symbols": "O Li O Ta Li O O Li Li O O Li Ta O Li O O Li O Ta Li O O Li Li O O Li Ta O Li O O Li O Ta Li O O Li Li O O Li Ta O Li O O Li O Ta Li O O Li Li O O Li Ta O Li O O Li O Ta Li O O Li Li O O Li Ta O Li O As As Ru Ru As As As As Ru Ru As As As As Ru Ru As As As As Ru Ru As As As As Ru Ru As As As As Ru Ru As As As As Ru Ru As As As As Ru Ru As As As As Ru Ru As As", "substrate_atoms": 80, "positions_from_the_learned_potential_A": [[0.97, 1.98, 6.6], [5.23, 0.83, 6.74], [3.63, 5.46, 6.53], [2.15, 0.55, 7.02], [5.08, 4.14, 6.84], [0.8, 5.2, 6.97], [3.64, 2.21, 7.05], [2.08, 3.59, 6.82], [0.75, 2.28, 8.86], [2.33, 0.77, 8.91], [5.16, 3.73, 8.9], [0.45, 5.23, 8.98], [3.95, 2.31, 8.94], [5.18, 0.87, 9.03], [3.83, 5.28, 9.15], [2.32, 3.64, 9.07], [3.62, 2.33, 10.94], [2.15, 0.76, 10.98], [0.79, 5.15, 10.98], [2.03, 3.72, 11.03], [5.47, 0.77, 11.03], [0.8, 2.31, 11.1], [3.64, 5.14, 11.14], [5.2, 3.74, 11.15], [3.72, 2.26, 12.99], [2.32, 3.82, 13.0], [5.16, 0.69, 13.04], [0.75, 1.99, 13.09], [3.72, 5.43, 13.1], [2.31, 0.7, 13.15], [0.73, 5.32, 13.18], [5.14, 3.84, 13.19], [3.8, 5.13, 15.06], [2.24, 3.65, 15.07], [0.67, 2.3, 15.1], [5.22, 3.53, 15.15], [2.23, 1.01, 15.16], [3.79, 2.3, 15.2], [0.64, 5.15, 15.25], [5.23, 0.73, 15.25], [3.73, 5.22, 17.11], [5.3, 3.83, 17.11], [2.18, 0.68, 17.16], [3.47, 2.25, 17.21], [0.94, 5.23, 17.21], [2.18, 3.81, 17.26], [0.83, 2.24, 17.29], [5.33, 0.67, 17.3], [0.63, 5.31, 19.17], [5.13, 3.74, 19.18], [3.78, 2.17, 19.22], [5.02, 0.75, 19.26], [2.48, 3.73, 19.27], [3.77, 5.29, 19.32], [0.66, 2.15, 19.36], [2.22, 0.76, 19.37], [0.7, 5.24, 21.23], [5.32, 0.84, 21.24], [2.17, 3.67, 21.27], [3.71, 4.98, 21.3], [0.73, 2.45, 21.31], [5.28, 3.68, 21.39], [3.71, 2.34, 21.34], [2.18, 0.86, 21.43], [0.82, 2.15, 23.28], [5.21, 0.69, 23.29], [3.62, 5.28, 23.32], [2.24, 0.56, 23.36], [5.12, 3.93, 23.35], [0.8, 5.3, 23.42], [3.62, 2.19, 23.59], [2.25, 3.72, 23.44], [0.74, 2.37, 25.2], [2.33, 0.79, 25.39], [5.11, 3.65, 25.43], [0.32, 5.24, 25.29], [3.87, 2.15, 25.58], [5.11, 0.76, 25.34], [3.71, 5.12, 25.4], [2.29, 3.59, 25.55], [3.23, 1.75, 49.47], [4.6, 4.73, 49.47], [5.35, 2.58, 48.83], [2.47, 5.57, 48.83], [1.62, 3.37, 48.7], [0.25, 0.39, 48.7], [3.24, 0.37, 46.77], [4.61, 3.36, 46.77], [5.42, 1.13, 46.29], [2.41, 4.11, 46.29], [1.63, 1.92, 45.86], [0.24, 4.91, 45.86], [3.21, 4.93, 44.16], [4.63, 1.95, 44.15], [5.4, 5.7, 43.67], [2.43, 2.71, 43.67], [1.64, 0.49, 43.18], [0.24, 3.49, 43.18], [3.22, 3.54, 41.5], [4.63, 0.56, 41.5], [5.41, 4.31, 41.02], [2.43, 1.32, 41.02], [1.63, 5.07, 40.53], [0.24, 2.1, 40.53], [3.22, 2.15, 38.85], [4.62, 5.14, 38.85], [5.41, 2.92, 38.37], [2.42, 5.9, 38.37], [1.63, 3.68, 37.88], [0.24, 0.7, 37.88], [3.22, 0.76, 36.2], [4.62, 3.75, 36.19], [5.41, 1.53, 35.71], [2.42, 4.51, 35.71], [1.64, 2.29, 35.23], [0.23, 5.28, 35.23], [3.21, 5.34, 33.55], [4.63, 2.36, 33.54], [5.42, 0.14, 33.06], [2.43, 3.12, 33.06], [1.64, 0.9, 32.58], [0.23, 3.89, 32.57], [3.22, 3.97, 30.92], [4.62, 0.96, 30.91], [5.4, 4.72, 30.4], [2.45, 1.75, 30.4], [1.65, 5.5, 29.94], [0.21, 2.51, 29.92], [3.2, 2.6, 28.26], [4.55, 5.54, 28.24], [5.38, 3.4, 27.67], [2.37, 0.38, 27.77], [1.66, 4.13, 27.29], [0.19, 1.19, 27.65]], "relaxed_positions_A": [[0.97, 1.98, 6.6], [5.23, 0.83, 6.74], [3.63, 5.46, 6.53], [2.15, 0.55, 7.02], [5.08, 4.14, 6.84], [0.8, 5.2, 6.97], [3.64, 2.21, 7.05], [2.08, 3.59, 6.82], [0.75, 2.28, 8.86], [2.33, 0.77, 8.91], [5.16, 3.73, 8.9], [0.45, 5.23, 8.98], [3.95, 2.31, 8.94], [5.18, 0.87, 9.03], [3.83, 5.28, 9.15], [2.32, 3.64, 9.07], [3.62, 2.33, 10.94], [2.15, 0.76, 10.98], [0.79, 5.15, 10.98], [2.03, 3.72, 11.03], [5.47, 0.77, 11.03], [0.8, 2.31, 11.1], [3.64, 5.14, 11.14], [5.2, 3.74, 11.15], [3.72, 2.26, 12.99], [2.32, 3.82, 13.0], [5.16, 0.69, 13.04], [0.75, 1.99, 13.09], [3.72, 5.43, 13.1], [2.31, 0.7, 13.15], [0.73, 5.32, 13.18], [5.14, 3.84, 13.19], [3.8, 5.13, 15.06], [2.24, 3.65, 15.07], [0.67, 2.3, 15.1], [5.22, 3.53, 15.15], [2.23, 1.01, 15.16], [3.79, 2.3, 15.2], [0.64, 5.15, 15.25], [5.23, 0.73, 15.25], [3.73, 5.22, 17.11], [5.3, 3.83, 17.11], [2.18, 0.68, 17.16], [3.47, 2.25, 17.21], [0.94, 5.23, 17.21], [2.18, 3.81, 17.26], [0.83, 2.24, 17.29], [5.33, 0.67, 17.3], [0.63, 5.31, 19.17], [5.13, 3.74, 19.18], [3.78, 2.17, 19.22], [5.02, 0.75, 19.26], [2.48, 3.73, 19.27], [3.77, 5.29, 19.32], [0.66, 2.15, 19.36], [2.22, 0.76, 19.37], [0.69, 5.24, 21.27], [5.32, 0.83, 21.23], [2.16, 3.68, 21.28], [3.73, 4.97, 21.33], [0.74, 2.45, 21.33], [5.27, 3.67, 21.38], [3.72, 2.32, 21.39], [2.18, 0.87, 21.42], [0.8, 2.14, 23.29], [5.2, 0.67, 23.34], [3.62, 5.24, 23.35], [2.24, 0.53, 23.37], [5.1, 3.84, 23.4], [0.79, 5.26, 23.43], [3.64, 2.18, 23.61], [2.25, 3.68, 23.49], [0.76, 2.3, 25.28], [2.26, 0.82, 25.28], [5.12, 3.56, 25.57], [0.4, 5.2, 25.37], [3.85, 2.1, 25.64], [5.08, 0.7, 25.43], [3.7, 5.1, 25.49], [2.31, 3.59, 25.67], [3.31, 1.72, 49.72], [4.68, 4.7, 49.72], [5.43, 2.55, 49.09], [2.55, 5.53, 49.09], [1.7, 3.34, 48.96], [0.33, 0.36, 48.96], [3.31, 0.33, 47.03], [4.68, 3.32, 47.03], [5.5, 1.09, 46.55], [2.49, 4.08, 46.55], [1.71, 1.88, 46.11], [0.32, 4.88, 46.11], [3.29, 4.9, 44.41], [4.71, 1.91, 44.41], [5.48, 5.66, 43.92], [2.51, 2.68, 43.92], [1.72, 0.46, 43.44], [0.31, 3.45, 43.44], [3.29, 3.5, 41.76], [4.71, 0.52, 41.75], [5.48, 4.27, 41.27], [2.51, 1.29, 41.27], [1.7, 5.04, 40.79], [0.32, 2.06, 40.79], [3.3, 2.11, 39.11], [4.69, 5.1, 39.1], [5.49, 2.88, 38.62], [2.49, 5.87, 38.62], [1.71, 3.65, 38.13], [0.32, 0.67, 38.13], [3.3, 0.72, 36.45], [4.7, 3.71, 36.45], [5.49, 1.49, 35.97], [2.5, 4.47, 35.97], [1.71, 2.25, 35.48], [0.31, 5.25, 35.48], [3.29, 5.3, 33.8], [4.7, 2.32, 33.8], [5.5, 0.1, 33.32], [2.5, 3.08, 33.31], [1.72, 0.86, 32.83], [0.31, 3.86, 32.83], [3.3, 3.91, 31.16], [4.71, 0.91, 31.13], [5.49, 4.66, 30.66], [2.52, 1.71, 30.66], [1.72, 5.43, 30.2], [0.31, 2.46, 30.14], [3.31, 2.46, 28.41], [4.66, 5.45, 28.45], [5.5, 3.29, 27.91], [2.48, 0.26, 28.09], [1.77, 4.05, 27.48], [0.34, 1.06, 27.76]], "largest_force_eV_per_A": 0.07}, "notes_on_the_results": {"warnings": ["The slab of RuAs₂ carries a field, by which its levels are put 0.32 eV lower at the interface than in its middle. The values are less sure for that.", "Alone, the slab of RuAs₂ has states deep in its gap, as a face that isn't fully reconstructed does. Its bare levels, the dipole and the work may therefore be far from a real surface's, and so may the line-up where the crystals hardly bond.", "The joined cell has next to no gap in r²SCAN, so the offsets depend on how the states there are filled."]}, "run_times": ["structure search with the learned potential PET-MAD and D3 (134 atoms): 448 s on 16 vCPUs (AMD EPYC).", "r²SCAN+rVV10 potentials and edges of a bulk crystal in our DFT code, 2 runs (6 to 32 atoms): 9 to 25 s each on 16 vCPUs (AMD EPYC).", "HSE06 band edges of a bulk crystal in our DFT code (32 atoms): 13 s on 60 vCPUs (AMD EPYC).", "HSE06 band edges of a bulk crystal in our DFT code (6 atoms): 8 s on 16 vCPUs (AMD EPYC).", "r²SCAN+rVV10 relaxation of a slab in our DFT code, 6 runs (54 to 134 atoms): 91 to 3,946 s each on 16 vCPUs (Intel Xeon).", "r²SCAN+rVV10 single point of a slab in our DFT code, 5 runs (54 to 134 atoms): 35 to 267 s each on 16 vCPUs (Intel Xeon)."]}